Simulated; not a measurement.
{"material": "amorphous Si₅₇Sr₂₆Mg₁₇ oxide", "family": "silicate, aluminate and oxynitride glasses", "design": {"Al": 0, "Mg": 17, "Sr": 26, "La": 0, "Y": 0, "Sc": 0, "Ta": 0, "Ti": 0, "nitrogen": 0}, "nominal_atomic_percent": {"Si": 22.18, "Sr": 10.12, "Mg": 6.62, "O": 61.09}, "method": "One small cell of this glass, which a learned potential quenched from the melt. r²SCAN in the DFT code relaxed the atoms without spin, in a cell whose volume the potential had set, and HSE06 was run on the result. A gap lies between a cell's highest filled and lowest empty levels at Γ, so tail and defect states count. The formation energy is from the elements' crystals and O₂ and N₂ molecules, with no correction. The quench is many orders of magnitude faster than any real melt's, and the glass has no hydrogen or pores, so a deposited film may be denser or lighter. This composition may crystallise or unmix when it is really melted.", "check_against_measurements": "None of these values has been checked against measurements.", "atoms_in_the_cell": {"Mg": 5, "O": 49, "Si": 18, "Sr": 8}, "shows_crystalline_order": false, "formation_energy_ev_per_atom": -3.054, "r2scan_gap_ev": 4.108, "hse06_gap_ev": 5.17, "relaxation": {"converged": true, "steps": 7, "energy_change_ev": -0.12, "largest_force_left_ev_per_angstrom": 0.033}, "structure_from_the_learned_potential": {"cubic_cell_side_angstrom": 10.477, "positions_angstrom": {"Mg": [[4.532, 2.163, 9.819], [5.593, 7.423, 4.421], [3.714, 10.07, 2.597], [9.009, 4.363, 8.277], [8.337, 8.947, 3.28]], "O": [[5.406, 1.151, 5.623], [4.797, 9.943, 7.956], [6.861, 7.586, 2.8], [3.105, 8.529, 9.201], [10.043, 9.661, 2.459], [4.239, 3.669, 0.562], [7.221, 10.381, 4.107], [6.358, 7.988, 8.936], [0.821, 3.119, 1.301], [5.191, 3.699, 6.105], [2.994, 2.284, 5.524], [6.42, 2.054, 10.191], [7.424, 9.681, 7.218], [7.363, 3.284, 4.554], [0.85, 3.657, 4.589], [5.066, 1.07, 2.868], [7.984, 7.1, 0.451], [4.205, 2.17, 7.918], [10.284, 0.946, 4.501], [8.228, 2.512, 8.197], [6.436, 5.703, 5.157], [3.125, 5.687, 1.822], [10.332, 4.097, 9.622], [1.17, 6.837, 5.578], [1.221, 6.939, 2.974], [8.925, 2.245, 0.327], [3.709, 6.0, 9.753], [0.634, 1.445, 9.567], [3.125, 8.39, 1.84], [0.754, 2.168, 6.952], [2.116, 4.467, 6.711], [9.989, 10.429, 7.655], [1.919, 0.427, 2.743], [8.153, 0.151, 9.527], [5.444, 7.898, 6.488], [8.075, 5.198, 2.203], [5.042, 4.022, 3.455], [4.701, 9.457, 4.275], [3.535, 0.462, 10.236], [5.723, 5.854, 1.013], [2.156, 0.039, 7.919], [1.246, 7.157, 10.427], [1.968, 6.68, 7.891], [1.123, 9.127, 4.505], [9.405, 7.513, 4.239], [7.664, 5.754, 8.63], [8.965, 8.203, 8.787], [10.074, 5.293, 6.951], [3.659, 7.023, 4.107]], "Si": [[0.789, 0.954, 8.009], [7.765, 7.193, 9.318], [6.0, 4.192, 4.72], [4.432, 2.264, 6.358], [5.656, 0.304, 4.197], [4.23, 5.258, 0.688], [7.873, 1.784, 9.602], [2.45, 7.044, 9.408], [1.117, 5.758, 6.823], [0.549, 10.43, 3.539], [1.6, 3.124, 5.885], [0.512, 7.622, 4.302], [2.89, 7.067, 2.712], [0.005, 2.742, 10.471], [3.463, 10.096, 8.892], [7.122, 6.413, 1.71], [6.005, 8.9, 7.601], [8.666, 9.722, 8.313]], "Sr": [[10.432, 5.574, 1.129], [9.041, 5.058, 4.617], [5.396, 5.639, 7.578], [8.373, 1.379, 5.754], [2.71, 2.967, 2.829], [1.234, 9.576, 0.64], [3.082, 8.65, 5.999], [6.646, 2.939, 1.988]]}}, "structure_relaxed_by_dft": {"cubic_cell_side_angstrom": 10.477, "positions_angstrom": {"Mg": [[4.544, 2.164, 9.8], [5.582, 7.426, 4.405], [3.689, 10.057, 2.558], [9.071, 4.381, 8.301], [8.322, 8.952, 3.285]], "O": [[5.375, 1.148, 5.602], [4.774, 9.905, 7.968], [6.855, 7.593, 2.819], [3.054, 8.539, 9.275], [10.022, 9.651, 2.458], [4.264, 3.685, 0.538], [7.185, 10.397, 4.088], [6.364, 7.969, 8.913], [0.861, 3.062, 1.299], [5.212, 3.696, 6.105], [3.001, 2.321, 5.5], [6.438, 2.066, 10.162], [7.412, 9.698, 7.238], [7.357, 3.309, 4.542], [0.828, 3.64, 4.589], [5.005, 1.076, 2.879], [7.963, 7.152, 0.469], [4.201, 2.153, 7.907], [10.247, 0.893, 4.509], [8.264, 2.55, 8.182], [6.426, 5.709, 5.149], [3.118, 5.658, 1.84], [10.424, 4.112, 9.615], [1.174, 6.841, 5.589], [1.209, 6.878, 3.014], [8.946, 2.316, 0.308], [3.702, 6.021, 9.781], [0.629, 1.434, 9.542], [3.083, 8.362, 1.865], [0.787, 2.172, 6.95], [2.109, 4.476, 6.709], [10.002, 10.416, 7.62], [1.889, 0.426, 2.728], [8.21, 0.197, 9.523], [5.453, 7.909, 6.47], [8.073, 5.222, 2.203], [5.044, 4.018, 3.446], [4.679, 9.439, 4.245], [3.544, 0.473, 10.229], [5.716, 5.871, 1.043], [2.155, 0.021, 7.913], [1.207, 7.111, 10.424], [1.975, 6.686, 7.905], [1.147, 9.113, 4.471], [9.408, 7.525, 4.245], [7.703, 5.76, 8.668], [8.962, 8.227, 8.8], [10.077, 5.32, 6.947], [3.666, 6.983, 4.121]], "Si": [[0.796, 0.952, 7.991], [7.774, 7.209, 9.339], [5.989, 4.202, 4.707], [4.431, 2.272, 6.352], [5.614, 0.296, 4.18], [4.233, 5.269, 0.707], [7.9, 1.829, 9.588], [2.431, 7.035, 9.434], [1.125, 5.771, 6.833], [0.535, 10.421, 3.526], [1.604, 3.142, 5.873], [0.512, 7.62, 4.314], [2.872, 7.03, 2.738], [0.05, 2.742, 10.454], [3.446, 10.079, 8.912], [7.119, 6.431, 1.722], [6.001, 8.895, 7.603], [8.679, 9.746, 8.31]], "Sr": [[0.015, 5.481, 1.19], [8.997, 5.099, 4.627], [5.452, 5.633, 7.562], [8.343, 1.407, 5.731], [2.776, 2.924, 2.836], [1.153, 9.517, 0.658], [3.07, 8.658, 5.95], [6.67, 2.921, 2.0]]}}, "run_times": ["a learned potential's quench at 7 K/ps in LAMMPS, 4 melts to a run, 4 runs (401 atoms): 4,069 to 4,183 s each on 4 vCPUs (AMD EPYC).", "a learned potential's quench of 6 small cells in LAMMPS (80 atoms): 254 s on 4 vCPUs (AMD EPYC).", "r²SCAN relaxation, 6 runs (79 to 80 atoms): 44 to 67 s each on 16 vCPUs (Intel Xeon).", "r²SCAN single point, 6 runs (79 to 80 atoms): 5 to 21 s each on 16 vCPUs (AMD EPYC, Intel Xeon).", "HSE06 single point, 6 runs (79 to 80 atoms): 18 to 44 s each on 16 vCPUs (Intel Xeon)."]}